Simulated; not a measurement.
{"material": "P-31c Ti₃O(0001) on P-3m1 GeSb₄Te₇(0001)", "family": "metals on semiconductors and insulators", "design": {"substrate": "GeSb4Te7", "film": "Ti3O", "fit": 1}, "method": "Our DFT code. r²SCAN+rVV10 with PAW at 480 eV and a dipole correction, on two stoichiometric slabs that meet at one interface, in vacuum. A metal's slab is about 12 Å thick, and another's about 18 to 22 Å, or less in the densest crystals. The learned potential PET-MAD, with D3, thins the strained film, relaxes each slab's far face, and searches the placings of a few stored endings. It moves a magnetic metal, and some other magnets, only as a whole, and those thin as a usual metal does. For up to three pairs of endings, DFT then relaxes up to 6 Å on each side of the interface, with the rest of the film rigid, and the same atoms of each slab alone. The values are those of the pair with the highest work of separation less the cost of its two cuts, which is the potential's less what the bare slabs gain in DFT. Band edges are the unstrained bulk crystals' in HSE06, plus spin–orbit shifts from r²SCAN in VASP where an element is as heavy as Cu (in a magnet, only with Se, Br, Te or I). They are lined up by the atoms' potentials in each slab's middle, and followed to the interface along any field there. Where a metal's carriers enter r²SCAN's own bands, they are read just behind the relaxed atoms. The crystals were relaxed once beforehand in VASP's r²SCAN+rVV10, and PET-MAD ranked their faces.", "check_against_measurements": {"summary": "The barriers were compared with published measurements on 249 pairs, whatever face was measured and with a pair's two barriers related by its measured gap, and were 0.45 eV off for electrons and 0.53 for holes (root mean square), with the largest misses on wide gaps. Their differences between two substrates under one metal beat predicting none, though for electrons only narrowly without the gaps of over 5 eV, but those between two metals on one substrate didn't: they were 0.44 eV off against 0.38, though 70% of those measured at 0.2 eV or more had the right sign. The works were compared with those of 62 pairs, mostly from liquid drops on ceramics or glass and then raised by 28% (the median by which the solid metals' calculated surface energies exceed their liquids' measured surface tensions), and were 0.76 J/m² too high on average, most of all on nitrides, SiC and diamond, and their differences were worse than predicting none (1.04 against 0.54 J/m²). The dipole is unchecked. Where two metals' barriers were calculated to differ by 0.65 eV or more, the measured difference was typically a third of that, so a ranking of metals is the calculation's, and may not hold in real contacts. The 25 electron barriers that were calculated at 0.6 eV or less, with 1.5 eV or more for holes, were 0.5 eV too low on average. About a fifth of the library was added after this comparison: most of its magnets, ordered alloys and semimetals, every crystal of over 24 atoms, and those with Pr, Nd or a noble gas. Eleven electron barriers with those metals, seven of them Cr's, were then 0.77 eV off, or 0.43 without Cr on BN, which was 2.2 eV too low. Three more were stopped unfinished.", "properties": {"electron barrier": {"bar": "missed, with an error in a change of substrate of 0.63 eV, against a bar of 0.40 and 1.31 for predicting no change", "least_change_taken_as_resolved": "0.65 eV"}, "hole barrier": {"bar": "missed, with an error in a change of substrate of 0.80 eV, against a bar of 0.40 and 1.71 for predicting no change", "least_change_taken_as_resolved": "0.8 eV"}}, "failed": {"a barrier's change between two metals on one substrate": "an error of 0.44 eV, against a bar of 0.40 and 0.38 for predicting no change", "work of separation": "an error in a change of 1.04 J/m², against a bar of 0.45 and 0.54 for predicting no change"}}, "known_limit": "Against measurements of liquid metals on crystals with a gap, this method's works of separation did worse than predicting no change. They are those of ideal, clean faces, and can be many times the measured ones, above all on diamond, SiC and nitrides.", "no_result": "The band edges of bulk GeSb₄Te₇ couldn't be calculated, so no DFT was run on the interface. The electrons did not reach self-consistency.", "run_times": ["r²SCAN+rVV10 potentials and edges of a bulk crystal in our DFT code (12 atoms): 17 s on 16 vCPUs (AMD EPYC).", "HSE06 band edges of a bulk crystal in our DFT code (12 atoms): 36 s on 16 vCPUs (AMD EPYC).", "a step, with no result: 393 s on 16 vCPUs (AMD EPYC).", "structure search with the learned potential PET-MAD and D3 (120 atoms): 274 s on 16 vCPUs (AMD EPYC)."]}